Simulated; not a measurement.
{"title": "Further dissociation, on bare α-Al₂O₃(0001): first InMe₃ dissociates at its bond to Me; and in this step the fragment gives Me to the face", "sort": "further dissociation", "series": [{"series": "on several surfaces: first InMe₃ dissociates at its bond to Me; and in this step the fragment gives Me to the face", "what_changes": "the surface", "here": "bare α-Al₂O₃(0001)"}, {"series": "on bare α-Al₂O₃(0001): first MMe₃ dissociates at its bond to Me; and in this step the fragment gives Me to the face", "what_changes": "the central atom M", "here": "In"}, {"series": "on bare α-Al₂O₃(0001): InMe₃ loses one Me after another, the first as it arrives from the gas", "what_changes": "the number of ligands already lost", "here": 1}], "method": "The structures were to be converged with r²SCAN+rVV10 on a slab, in the DFT code, after any search for them with a learned potential.", "no_result": "No path was searched, since bare α-Al₂O₃(0001), carrying the product of InMe₃ → InMe₂* + Me* had no such ligand or site within reach. On the prepared surface one Me had left the In atom, which the equations don't show.", "run_times": ["search for the lowest product with the learned potential PET-MAD and D3(BJ) (153 atoms): 966 s on 16 vCPUs (AMD EPYC).", "first guesses at the step's saddles with the learned potential PET-MAD and D3(BJ) (153 atoms): 484 s on 16 vCPUs (Intel Xeon).", "relaxations with a learned potential, and not DFT (153 atoms): 66 s on one shared H100.", "checks of the proposed structures with the learned potential PET-MAD and D3(BJ) (153 atoms): 33 s on 8 vCPUs (AMD EPYC).", "r²SCAN+rVV10 relaxation, with the learned potential PET-MAD choosing the steps, 5 runs (140 to 153 atoms): 41 to 205 s each on 16 vCPUs (AMD EPYC, Intel Xeon).", "r²SCAN+rVV10 single point, with a search for lower electronic states, 5 runs (140 to 153 atoms): 53 to 107 s each on 16 vCPUs (AMD EPYC).", "r²SCAN+rVV10 relaxation of a molecule in the DFT code, with the learned potential PET-MAD choosing the steps (13 atoms): 21 s on 8 vCPUs (AMD EPYC).", "r²SCAN+rVV10 single point of a molecule in the DFT code, with a search for lower electronic states (13 atoms): 23 s on 8 vCPUs (AMD EPYC)."]}